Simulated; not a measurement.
{"property": "how strain changes a point defect's energies", "host": "β-Ga2O3", "formula": "Ga2O3", "defect": "an interstitial C", "symbol": "C_i", "method": "Plane-wave PAW DFT, in a supercell of 170 sites with one k-point away from Γ, Gaussian smearing of 0.01 eV and no symmetry, at 0 K and without vibrations, dispersion or spin–orbit coupling. Each charge starts from its own lowest site, structure and spin, which a search of many sites, rebonded shapes and random moves had found in r²SCAN and HSE06, without strain. HSE06 relaxed the atoms to 0.005 eV/Å without strain, and to 0.01 at each strain of the series. DD-r²SCAN and r²SCAN each moved the atoms again, without strain. Each method has its own lattice and elastic constants, and its cutoff's middle is 510 eV in HSE06, 570 eV in DD-r²SCAN and 570 eV in r²SCAN. DD-r²SCAN is a dielectric-dependent global hybrid on r²SCAN, whose 26.5% of exact exchange is the inverse of r²SCAN's optical permittivity. G₀W₀ gives only the slope of the host's gap, on r²SCAN's orbitals and lattice and among 4×2×2 k-points, and warned that its gap or screening isn't converged. Each relaxed cell was searched for lower electronic states. A strained one starts from the unstrained structure and magnetic order, so another form may come lower under strain. Dipoles come from the stress less the perfect supercell's, averaged over the defect's own symmetry. Charged formation energies have Kumagai and Oba's correction, with r²SCAN's static permittivity and its slope in the strain. Their dipoles take the band edge's own slope, in place of the program's estimated offset.", "known_error": "Against measurements, and as a share of their mean size, HSE06 missed the volumes of 12 dopants in Si, Ge, GaAs and diamond by 20% on average, the pressure shifts of 16 levels in Si, Ge, GaAs and InP by 19%, and the traceless dipoles of 6 defects in Si and diamond by 26%, with every clear sign right. Most of those levels' shifts are largely the band's own. No other host was checked, and so no oxide or nitride.", "definitions": "Strain and stress are positive in tension. The conventional cell's a lies along x and its b in the plane of x and y, and tensors are listed as xx, yy, zz, yz, xz and xy. The elastic dipole is minus the formation energy's slope in the strain, with the atoms' chemical potentials fixed. The relaxation volume is that energy's slope in the pressure, where 1 Å³ is 6.24 meV/GPa. It's the crystal's change of volume at a fixed number of sites. An atom's listed neighbours are only its nearest, and may leave out bonds that are over about a tenth longer. A charged defect's values depend on where its electrons go, and have the Fermi level tied to the valence band's top unless they name the conduction band. Where a strain splits either edge, dipoles and slopes take its mean, while the series takes the highest valence state and the lowest conduction one. Under biaxial strain the crystal is a film on the named plane with a free face, and under uniaxial stress a bar along the named direction with free sides, both by linear elasticity. The values hold only for the printed form and its copies under the host's symmetry. Any form on an unlike site or along an unlike bond wasn't strained, though it can lie close in energy and have slopes of the other sign.", "notes": ["By the search it can also take the charge -2 and -1, at which it wasn't strained."], "host_crystal": {"space_group": "C2/m", "a_b_c_Å": {"HSE06": [12.279, 3.042, 5.808], "DD-r²SCAN": [12.163, 3.017, 5.77], "r²SCAN": [12.256, 3.04, 5.809]}, "β_in_HSE06_degrees": 103.8, "volume_per_atom_Å3": {"HSE06": 10.53, "DD-r²SCAN": 10.28, "r²SCAN": 10.51}, "bulk_modulus_GPa": {"HSE06": 181, "DD-r²SCAN": 197, "r²SCAN": 181}, "elastic_constants_in_HSE06_GPa": {"C11": 246, "C12": 127, "C13": 135, "C15": -19, "C22": 357, "C23": 81, "C25": 14, "C33": 358, "C35": 8, "C44": 52, "C46": 18, "C55": 76, "C66": 99}, "band_gap_eV": {"HSE06": 4.19, "DD-r²SCAN": 5.74, "r²SCAN": 3.02}, "gap_under_pressure_meV_per_GPa": {"HSE06": 46.3, "DD-r²SCAN": 44.7, "r²SCAN": 45.0, "G₀W₀": 53.8}, "dipole_to_add_per_unit_charge_for_the_conduction_band_in_HSE06_eV": [8.4, 7.8, 9.0, 0.0, -0.6, 0.0]}, "states": [{"charge": 4, "net_spin_μB": 0, "structure_in_HSE06": {"point_group_within_0.1_Å": "m", "in_words": "One C lies between the sites, with 3 O at 1.28 Å. The host's other largest moves are O by 0.64 Å, O by 0.64 Å, Ga by 0.45 Å and Ga by 0.44 Å.", "nearest_atoms_Å": ["C 0.00 0.00 0.00", "O 0.62 -1.10 -0.21", "O 0.62 1.10 -0.21", "O -1.22 0.00 0.38", "Ga 1.48 0.00 -2.14", "Ga -2.12 0.00 -1.53"]}, "Bader_charges_and_volumes_in_HSE06": "C +2.36 e and 2.4 Å³; the perfect host's Ga +2.01 e and 7.7 Å³; the perfect host's O -1.34 e and 12.4 Å³", "elastic_dipole_eV": {"HSE06": [7.5, 21.0, 25.8, 0.0, 2.8, 0.0], "DD-r²SCAN": [7.9, 21.8, 25.7, 0.0, 3.4, 0.0], "r²SCAN": [6.5, 19.5, 24.3, 0.0, 2.3, 0.0]}, "relaxation_volume_Å3": {"HSE06": 14.6, "DD-r²SCAN": 13.7, "r²SCAN": 13.3}, "relaxation_volume_with_the_Fermi_level_at_the_conduction_band_Å3": {"HSE06": 44.2, "DD-r²SCAN": 42.3, "r²SCAN": 42.2}, "slopes_of_the_formation_energy": {"meV_per_%_of_biaxial_strain": {"(0 0 1)": {"HSE06": -131, "DD-r²SCAN": -141, "r²SCAN": -110}}, "meV_per_%_of_strain_under_uniaxial_stress": {"[1 0 0]": {"HSE06": 60, "DD-r²SCAN": 55, "r²SCAN": 64}}}}, {"charge": 2, "net_spin_μB": 0, "structure_in_HSE06": {"point_group_within_0.1_Å": "1", "in_words": "One C lies between the sites, with 2 O at 1.26 to 1.29 Å and 1 Ga at 1.97 Å. One O has 1 C at 1.26 Å and 1 Ga at 2.04 Å, and lies 0.52 Å from a site of O, which in the perfect crystal has 3 neighbours at a mean 1.91 Å. The host's other largest moves are O by 0.77 Å, Ga by 0.45 Å and Ga by 0.31 Å.", "nearest_atoms_Å": ["O 0.22 0.18 -0.56", "C -0.22 -0.18 0.56", "O -1.34 -0.82 0.65", "Ga 1.06 0.24 2.00", "Ga 0.99 -1.37 -1.64"]}, "Bader_charges_and_volumes_in_HSE06": "C +1.30 e and 5.9 Å³; O -1.34 e and 11.1 Å³", "elastic_dipole_eV": {"HSE06": [5.1, 11.5, 28.4, 1.3, 0.5, -3.3], "DD-r²SCAN": [5.5, 11.9, 29.0, 1.4, 1.1, -3.7], "r²SCAN": [4.7, 10.9, 27.6, 1.4, 0.5, -3.3]}, "relaxation_volume_Å3": {"HSE06": 11.8, "DD-r²SCAN": 11.1, "r²SCAN": 11.2}, "relaxation_volume_with_the_Fermi_level_at_the_conduction_band_Å3": {"HSE06": 26.6, "DD-r²SCAN": 25.4, "r²SCAN": 25.7}, "slopes_of_the_formation_energy": {"meV_per_%_of_biaxial_strain": {"(0 0 1)": {"HSE06": 5, "DD-r²SCAN": 7, "r²SCAN": 16}}, "meV_per_%_of_strain_under_uniaxial_stress": {"[1 0 0]": {"HSE06": 71, "DD-r²SCAN": 69, "r²SCAN": 73}}}}, {"charge": 0, "net_spin_μB": 0, "structure_in_HSE06": {"point_group_within_0.1_Å": "1", "in_words": "One C has 1 O at 1.25 Å and 2 Ga at 1.94 to 1.98 Å, and lies 0.50 Å from a site of O, which in the perfect crystal has 3 neighbours at a mean 1.91 Å. One O lies between the sites, with 1 C at 1.25 Å and 1 Ga at 1.92 Å. The host's other largest moves are Ga by 0.43 Å, O by 0.31 Å and Ga by 0.31 Å.", "nearest_atoms_Å": ["O 0.20 -0.58 0.12", "C -0.20 0.58 -0.12", "Ga -0.57 -1.53 1.59", "Ga -0.79 0.34 -1.96", "Ga -0.56 1.85 1.35", "O -1.78 1.88 -2.10"]}, "Bader_charges_and_volumes_in_HSE06": "C +0.23 e and 9.5 Å³; O -1.27 e and 11.1 Å³", "elastic_dipole_eV": {"HSE06": [12.4, 16.8, 17.6, -4.3, 2.5, -4.6], "DD-r²SCAN": [12.8, 17.7, 18.4, -4.4, 2.7, -5.0], "r²SCAN": [12.3, 16.7, 17.2, -4.2, 2.7, -4.8]}, "relaxation_volume_Å3": {"HSE06": 13.4, "DD-r²SCAN": 12.8, "r²SCAN": 13.3}, "slopes_of_the_formation_energy": {"meV_per_%_of_biaxial_strain": {"(0 0 1)": {"HSE06": -188, "DD-r²SCAN": -194, "r²SCAN": -187}}, "meV_per_%_of_strain_under_uniaxial_stress": {"[1 0 0]": {"HSE06": -27, "DD-r²SCAN": -27, "r²SCAN": -28}}}}], "levels": [{"transition": "(+4/+2)", "above_the_valence_band_eV": {"HSE06": 2.29, "DD-r²SCAN": 2.92, "r²SCAN": 1.32}, "growth_of_its_distance_from_the_valence_band_meV_per_GPa": {"HSE06": -9, "DD-r²SCAN": -8, "r²SCAN": -7}, "growth_of_its_distance_from_the_conduction_band_meV_per_GPa": {"HSE06": 55, "DD-r²SCAN": 53, "r²SCAN": 52}}, {"transition": "(+2/0)", "above_the_valence_band_eV": {"HSE06": 3.41, "DD-r²SCAN": 4.11, "r²SCAN": 2.46}, "growth_of_its_distance_from_the_valence_band_meV_per_GPa": {"HSE06": 5, "DD-r²SCAN": 5, "r²SCAN": 6}, "growth_of_its_distance_from_the_conduction_band_meV_per_GPa": {"HSE06": 41, "DD-r²SCAN": 39, "r²SCAN": 39}}], "agreement_of_the_methods": "Each of the defect's volumes and slopes has 3 methods. Of the 15 that aren't close to zero, they agree on every sign, and their range is a median 6% of the largest size. They agree on the order of the charges' volumes.", "series_in_HSE06": {"hydrostatic_pressure": {"volume_change_%": [-1.5, 0.0, 1.5], "pressure_GPa": [2.8, 0.0, -2.63], "band_gap_eV": [4.316, 4.19, 4.065], "charge_+4": {"change_in_formation_energy_meV": [253, 0, -261], "the_same_at_the_conduction_band_meV": [756, 0, -762], "mean_distance_from_C_to_its_3_nearest_O_Å": [1.282, 1.282, 1.283]}, "charge_+2": {"change_in_formation_energy_meV": [202, 0, -204], "the_same_at_the_conduction_band_meV": [453, 0, -454], "mean_distance_from_C_to_its_2_nearest_O_Å": [1.275, 1.275, 1.275]}, "charge_0": {"change_in_formation_energy_meV": [228, 0, -226], "mean_distance_from_C_to_its_1_nearest_O_Å": [1.246, 1.245, 1.244]}, "(+4/+2)_above_the_valence_band_eV": [2.263, 2.289, 2.318], "(+2/0)_above_the_valence_band_eV": [3.425, 3.412, 3.401]}, "biaxial_strain_on_(0 0 1)": {"strain_%": [-2.0, -1.0, 0.0, 1.0, 2.0], "stress_GPa": [-7.17, -3.62, 0.0, 3.62, 7.17], "volume_change_per_unit_strain": 1.39, "band_gap_eV": [4.386, 4.293, 4.19, 4.038, 3.861], "rise_of_the_valence_top_beyond_its_mean_slope_meV": [-2, -1, 0, 41, 98], "charge_+4": {"change_in_formation_energy_meV": [253, 129, 0, 29, 116], "the_same_at_the_conduction_band_meV": [1036, 540, 0, -580, -1201], "mean_distance_from_C_to_its_3_nearest_O_Å": [1.281, 1.282, 1.282, 1.283, 1.284]}, "charge_+2": {"change_in_formation_energy_meV": [-1, -4, 0, 88, 208], "the_same_at_the_conduction_band_meV": [390, 202, 0, -217, -450], "mean_distance_from_C_to_its_2_nearest_O_Å": [1.276, 1.275, 1.275, 1.275, 1.275]}, "charge_0": {"change_in_formation_energy_meV": [392, 191, 0, -186, -371], "mean_distance_from_C_to_its_1_nearest_O_Å": [1.247, 1.246, 1.245, 1.244, 1.242]}, "(+4/+2)_above_the_valence_band_eV": [2.162, 2.222, 2.289, 2.318, 2.335], "(+2/0)_above_the_valence_band_eV": [3.608, 3.51, 3.412, 3.275, 3.122]}, "uniaxial_stress_along_[1 0 0]": {"strain_%": [-1.0, 0.0, 1.0], "stress_GPa": [-1.6, 0.0, 1.59], "volume_change_per_unit_strain": 0.39, "band_gap_eV": [4.221, 4.19, 4.157], "charge_+4": {"change_in_formation_energy_meV": [-67, 0, 71], "the_same_at_the_conduction_band_meV": [56, 0, -62], "mean_distance_from_C_to_its_3_nearest_O_Å": [1.282, 1.282, 1.283]}, "charge_+2": {"change_in_formation_energy_meV": [-72, 0, 76], "the_same_at_the_conduction_band_meV": [-10, 0, 10], "mean_distance_from_C_to_its_2_nearest_O_Å": [1.275, 1.275, 1.276]}, "charge_0": {"change_in_formation_energy_meV": [27, 0, -26], "mean_distance_from_C_to_its_1_nearest_O_Å": [1.245, 1.245, 1.244]}, "(+4/+2)_above_the_valence_band_eV": [2.287, 2.289, 2.292], "(+2/0)_above_the_valence_band_eV": [3.461, 3.412, 3.361]}}, "run_times": ["HSE06 relaxation and search for lower states of the perfect supercell, in the DFT code (170 atoms): 29 s on one H200.", "HSE06 relaxation and search for lower states, in the DFT code, 3 runs (171 atoms): 31 to 37 s each on one H200.", "HSE06 relaxations and searches for lower states under strain of the perfect supercell, in the DFT code, 2 runs (170 atoms): 53 to 57 s each on one H200.", "HSE06 relaxations and searches for lower states under strain of the perfect supercell, in the DFT code (170 atoms): 91 s on one H100.", "HSE06 relaxations and searches for lower states under strain, in the DFT code, 3 runs (171 atoms): 199 to 242 s each on one H200.", "DD-r²SCAN relaxation and search for lower states of the perfect supercell, in the DFT code (170 atoms): 42 s on one H200.", "DD-r²SCAN relaxation and search for lower states, in the DFT code, 3 runs (171 atoms): 42 to 72 s each on one H200.", "r²SCAN relaxation and search for lower states of the perfect supercell, in the DFT code (170 atoms): 139 s on 8 vCPUs (AMD EPYC).", "r²SCAN relaxation and search for lower states, in the DFT code, 3 runs (171 atoms): 238 to 394 s each on 8 vCPUs (AMD EPYC)."]}